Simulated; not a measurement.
{"material": "Fm-3m NaCl(100) on P2₁/c Ca₃WO₆(001)", "family": "junctions of semiconductors and insulators", "design": {"substrate": "Ca3WO6", "film": "NaCl", "fit": 1}, "method": "One abrupt interface between two stoichiometric slabs in vacuum, at 0 K, with the film strained to the substrate. Indices are on the axes of each space group's standard setting. Each crystal was relaxed beforehand in r²SCAN+rVV10 in VASP. The learned potential PET-MAD ranked its faces and endings, and with D3 chose the arrangement, and but for magnetic metals and some other magnets set the film's thinning and inner displacements and each slab's far face, which DFT holds as they are. r²SCAN+rVV10 in our DFT code (PAW, 480 eV, dipole correction) relaxed up to 6 Å on each side of the interface, and the same atoms of each slab alone, for up to three pairs of endings. The values are those of the pair with the highest work of separation less the cost of its two cuts, which is the potential's less what the bare slabs gain in DFT. Band edges are those of the unstrained bulk crystals in HSE06, plus any spin–orbit shift from r²SCAN in VASP, lined up by the atoms' potentials in each slab's middle, and followed to the interface along any field there.", "check_against_measurements": {"summary": "The valence offsets were compared with published measurements on 103 pairs, whatever face was measured, and the conduction offsets on 40, many of them derived from measured gaps. They were 0.91 and 0.93 eV off (root mean square). Half of the valence offsets were within 0.38 eV, but 19 missed by over 1 eV, and the worst by 3.9 eV. Sorted afterwards, those with a face that is said to be made neutral by a partly filled plane, or with a warning of a field, did no better than predicting no change, and those with a gap of over 6 eV were about 1.2 eV off. The work and the dipole are unchecked. About a fifth of the library was added after this comparison: most of its magnets, ordered alloys and semimetals, every crystal of over 24 atoms, and those with Pr, Nd or a noble gas.", "properties": {"valence offset": {"bar": "missed, with a mean error in a change of 0.92 eV, against a bar of 0.35 and 1.76 for predicting no change", "least_change_taken_as_resolved": "0.95 eV"}, "conduction offset": {"bar": "missed, with a mean error in a change of 0.70 eV, against a bar of 0.35 and 1.42 for predicting no change", "least_change_taken_as_resolved": "0.95 eV"}}}, "known_limit": "Our DFT code often warns that a k-mesh, which is shifted off Γ, lacks the crystal's symmetry. For 107 bulk crystals with that warning, the HSE06 gaps were within 0.1 eV of VASP's. Its effect on the slabs is untested.", "warnings": ["Nothing tests how far the two crystals would react in time, or whether this interface could be grown. Other faces, endings or oxygen contents can give very different values."], "substrate": {"formula": "Ca3WO6", "space_group": "P2_1/c", "lattice_lengths_A": [5.518, 5.811, 9.664], "face": "(001)", "cells_in_the_ending": 1, "outer_planes_before_relaxing": "Ca₂O, O at 0.4 Å, O₂ at 1.7 Å, CaW at 2.2 Å", "on_the_relaxed_bare_face": "each element's outermost atom lies at a depth of 0.0 Å for O, 0.3 Å for Ca and 2.1 Å for W", "hse06_gap_eV": 4.62, "r2scan_rvv10_gap_without_spin_orbit_coupling_eV": 3.63, "spin_orbit_coupling_included": true, "bare_ionisation_energy_eV": 6.13, "bare_electron_affinity_eV": 1.51}, "film": {"formula": "NaCl", "space_group": "Fm-3m", "lattice_lengths_A": [5.551, 5.551, 5.551], "face": "(100)", "cells_in_the_ending": 1, "outer_planes_before_relaxing": "NaCl, NaCl at 2.8 Å", "on_the_relaxed_bare_face": "each element's outermost atom lies at a depth of 0.0 Å for Cl and 0.1 Å for Na", "note": "The lattice lengths are the unstrained crystal's, and the bare levels the strained film's.", "hse06_gap_eV": 6.69, "r2scan_rvv10_gap_without_spin_orbit_coupling_eV": 6.02, "spin_orbit_coupling_included": false, "bare_ionisation_energy_eV": 7.55, "bare_electron_affinity_eV": 0.86}, "fit": "2 cells of NaCl(100) on 1 of Ca₃WO₆(001), with [010] along [100], in 32.1 Å² and 78 atoms; the film is strained by +4.7% and −0.6% in the plane and −0.5% along its normal", "values": {"valence_offset_eV": -0.9, "conduction_offset_eV": 1.17, "work_of_separation_J_per_m2": 0.97, "shortest_distance_across_A": 2.25, "interface_dipole_eV": 0.52, "alignment": "straddling (type I), with the lower conduction edge in Ca₃WO₆ and the higher valence edge in Ca₃WO₆"}, "standard_errors": {}, "definitions": {"valence_offset_eV": "The film's valence edge less the substrate's.", "conduction_offset_eV": "The film's conduction edge less the substrate's.", "work_of_separation_J_per_m2": "The energy to part the interface into two relaxed slabs, with the film still strained.", "shortest_distance_across_A": "The shortest distance between an atom of the substrate and one of the film.", "interface_dipole_eV": "How far joining raises the film's levels against the substrate's, from where a common vacuum level puts them."}, "search": ["the learned potential PET-MAD, with D3's dispersion, relaxed 32 placings of 2 pairs of endings, and has a work of separation of 1.07 J/m² for this one", "Ca₃WO₆ ends, before relaxing and in one cell of its face, in Ca₂O, O at 0.4 Å, O₂ at 1.7 Å, CaW at 2.2 Å", "NaCl ends, before relaxing and in one cell of its face, in NaCl, NaCl at 2.8 Å"], "other_endings": ["in the same DFT with Ca₃WO₆ ending in O₂, CaW at 0.6 Å, O₂ at 1.1 Å, Ca₂O at 2.5 Å, which ranks 0.19 J/m² behind: valence offset −0.54 eV, conduction offset +1.52 eV, dipole +0.01 eV and work of separation 0.78 J/m², with a bare ionisation energy of 6.99 eV for Ca₃WO₆ and Na–O nearest across (its joined cell's furthest atom, of Na, moved 0.30 Å)"], "bonding": "shortest distance across 2.25 Å (Na–O, the film's atom first); contacts within 1.17 times their covalent radii and 0.7 Å of both atoms' shortest: Na–O 6.2 per nm² at 2.25–2.47 Å, Cl–Ca 6.2 per nm² at 2.75–2.76 Å", "structure": {"cell_A": [[5.518, 0.0, 0.0], [0.0, 5.811, 0.0], [0.0, 0.0, 51.2]], "symbols": "O O Ca W O O O Ca Ca O O O Ca W O O O Ca Ca O O O Ca W O O O Ca Ca O O O Ca W O O O Ca Ca O O O Ca W O O O Ca Ca O Na Cl Na Cl Na Cl Na Cl Na Cl Na Cl Na Cl Na Cl Na Cl Na Cl Na Cl Na Cl Na Cl Na Cl", "substrate_atoms": 50, "positions_from_the_learned_potential_A": [[0.95, 4.42, 6.76], [1.64, 1.13, 7.29], [2.79, 3.07, 7.33], [0.29, 5.8, 7.73], [4.19, 4.71, 8.03], [4.6, 1.49, 7.92], [0.9, 5.41, 9.4], [3.06, 0.41, 9.39], [5.45, 3.16, 9.45], [2.24, 2.67, 9.63], [3.8, 4.5, 10.93], [4.4, 1.84, 11.01], [0.09, 5.79, 11.52], [2.84, 2.92, 11.44], [1.28, 3.92, 11.86], [1.94, 1.3, 12.03], [3.49, 3.22, 13.25], [0.18, 2.56, 13.4], [2.75, 5.46, 13.5], [4.96, 0.31, 13.65], [0.99, 4.21, 14.88], [1.65, 1.02, 15.04], [2.83, 2.91, 15.44], [0.07, 0.0, 15.44], [4.02, 4.8, 15.85], [4.67, 1.6, 16.01], [0.7, 5.5, 17.24], [2.91, 0.35, 17.39], [5.49, 3.25, 17.48], [2.18, 2.59, 17.63], [3.73, 4.51, 18.86], [4.38, 1.89, 19.02], [0.05, 0.0, 19.43], [2.81, 2.91, 19.43], [1.24, 3.92, 19.83], [1.89, 1.3, 19.99], [3.44, 3.22, 21.21], [0.12, 2.55, 21.39], [2.7, 5.47, 21.47], [4.93, 0.3, 21.59], [0.87, 4.16, 22.94], [1.58, 0.98, 23.03], [2.81, 2.93, 23.42], [5.47, 0.01, 23.42], [3.85, 4.89, 23.72], [4.64, 1.66, 23.88], [0.45, 5.54, 25.26], [2.65, 0.45, 25.18], [0.19, 3.2, 25.21], [2.25, 2.59, 25.53], [2.71, 2.87, 44.34], [2.71, 5.77, 44.44], [2.72, 5.78, 41.65], [5.47, 5.77, 41.62], [2.7, 2.86, 38.87], [2.7, 5.77, 38.87], [2.7, 5.77, 36.11], [5.46, 5.77, 36.11], [2.7, 2.86, 33.35], [2.7, 5.77, 33.35], [2.74, 5.78, 30.63], [2.68, 2.86, 30.56], [2.6, 2.87, 27.74], [2.82, 5.72, 27.86], [5.47, 5.77, 44.34], [5.47, 2.86, 44.44], [5.48, 2.87, 41.65], [2.71, 2.86, 41.62], [5.46, 5.77, 38.87], [5.46, 2.86, 38.87], [5.46, 2.86, 36.11], [2.7, 2.86, 36.11], [5.46, 5.77, 33.35], [5.46, 2.86, 33.35], [5.44, 2.87, 30.64], [5.49, 5.78, 30.54], [0.07, 5.8, 27.72], [5.34, 2.86, 27.9]], "relaxed_positions_A": [[0.95, 4.42, 6.76], [1.64, 1.13, 7.29], [2.79, 3.07, 7.33], [0.29, 5.8, 7.73], [4.19, 4.71, 8.03], [4.6, 1.49, 7.92], [0.9, 5.41, 9.4], [3.06, 0.41, 9.39], [5.45, 3.16, 9.45], [2.24, 2.67, 9.63], [3.8, 4.5, 10.93], [4.4, 1.84, 11.01], [0.09, 5.79, 11.52], [2.84, 2.92, 11.44], [1.28, 3.92, 11.86], [1.94, 1.3, 12.03], [3.49, 3.22, 13.25], [0.18, 2.56, 13.4], [2.75, 5.46, 13.5], [4.96, 0.31, 13.65], [0.99, 4.21, 14.88], [1.65, 1.02, 15.04], [2.83, 2.91, 15.44], [0.07, 0.0, 15.44], [4.02, 4.8, 15.85], [4.67, 1.6, 16.01], [0.7, 5.5, 17.24], [2.91, 0.35, 17.39], [5.49, 3.25, 17.48], [2.18, 2.59, 17.63], [3.73, 4.51, 18.86], [4.38, 1.89, 19.02], [0.05, 0.0, 19.43], [2.81, 2.91, 19.43], [1.24, 3.92, 19.83], [1.89, 1.3, 19.99], [3.44, 3.22, 21.21], [0.12, 2.55, 21.37], [2.7, 5.47, 21.47], [4.92, 0.3, 21.59], [0.88, 4.16, 22.94], [1.58, 0.98, 23.04], [2.81, 2.92, 23.41], [5.48, 0.01, 23.42], [3.86, 4.88, 23.73], [4.63, 1.65, 23.9], [0.46, 5.53, 25.26], [2.66, 0.45, 25.17], [0.19, 3.2, 25.2], [2.24, 2.59, 25.53], [2.72, 2.87, 44.36], [2.72, 5.78, 44.46], [2.73, 5.78, 41.67], [5.48, 5.77, 41.64], [2.72, 2.87, 38.89], [2.72, 5.78, 38.89], [2.72, 5.78, 36.12], [5.48, 5.78, 36.12], [2.72, 2.87, 33.36], [2.72, 5.78, 33.36], [2.75, 5.78, 30.62], [2.69, 2.87, 30.59], [2.62, 2.88, 27.73], [2.84, 5.73, 27.87], [5.48, 5.78, 44.36], [5.48, 2.87, 44.46], [5.49, 2.88, 41.67], [2.72, 2.87, 41.64], [5.48, 5.78, 38.89], [5.48, 2.87, 38.89], [5.48, 2.87, 36.12], [2.72, 2.87, 36.12], [5.48, 5.78, 33.36], [5.48, 2.87, 33.36], [5.45, 2.88, 30.63], [5.51, 5.78, 30.56], [0.09, 5.81, 27.69], [5.36, 2.88, 27.91]], "largest_force_eV_per_A": 0.038}, "run_times": ["structure search with the learned potential PET-MAD and D3 (78 atoms): 179 s on 16 vCPUs (AMD EPYC).", "r²SCAN+rVV10 potentials and edges of a bulk crystal in our DFT code, 2 runs (2 to 20 atoms): 4 to 10 s each on 16 vCPUs (AMD EPYC, Intel Xeon).", "HSE06 band edges of a bulk crystal in our DFT code (20 atoms): 14 s on 60 vCPUs (Intel Xeon).", "HSE06 band edges of a bulk crystal in our DFT code (2 atoms): 5 s on 16 vCPUs (Intel Xeon).", "r²SCAN+rVV10 relaxation of a slab in our DFT code, 5 runs (28 to 78 atoms): 17 to 206 s each on 16 vCPUs (AMD EPYC).", "r²SCAN+rVV10 single point of a slab in our DFT code, 5 runs (28 to 78 atoms): 15 to 77 s each on 16 vCPUs (AMD EPYC, Intel Xeon)."]}